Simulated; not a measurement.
{"material": "P-4m2 Ga₂AsP(001) [zincblende (100)] on R-3 La₄Ti₃O₁₂(10-14)", "family": "junctions of semiconductors and insulators", "design": {"substrate": "La4Ti3O12", "film": "Ga2AsP", "fit": 1}, "method": "One abrupt interface between two stoichiometric slabs in vacuum, at 0 K, with the film strained to the substrate. Indices are on the axes of each space group's standard setting. Each crystal was relaxed beforehand in r²SCAN+rVV10 in VASP. The learned potential PET-MAD ranked its faces and endings, and with D3 chose the arrangement, and but for magnetic metals and some other magnets set the film's thinning and inner displacements and each slab's far face, which DFT holds as they are. r²SCAN+rVV10 in our DFT code (PAW, 480 eV, dipole correction) relaxed up to 6 Å on each side of the interface, and the same atoms of each slab alone, for up to three pairs of endings. The values are those of the pair with the highest work of separation less the cost of its two cuts, which is the potential's less what the bare slabs gain in DFT. A further search with PET-MAD and D3 then tried Ga₂AsP(001) with endings that keep alternate atoms of a plane, as on a chessboard. Its best pair of endings was relaxed in the same way, with its next if that was within 0.5 J/m², unless the potential put them over 1.5 J/m² behind the first search's best. They're ranked against single points of the first search's leading pair on that build. In that ranking the cuts' costs are from the bare slabs' DFT energies, with the potential's allowance for one face of a slab having relaxed more than the other. Any lead of under 0.4 J/m² then counts as a tie, as does one against a further pair that rests on the cost of a slab whose two faces are unlike. Band edges are those of the unstrained bulk crystals in HSE06, plus any spin–orbit shift, lined up by the atoms' potentials in each slab's middle, and followed to the interface along any field there. The spin–orbit shifts of La₄Ti₃O₁₂ and Ga₂AsP are from r²SCAN in VASP.", "check_against_measurements": {"summary": "The valence offsets were compared with published measurements on 103 pairs, whatever face was measured, and the conduction offsets on 40, many of them derived from measured gaps. They were 0.91 and 0.93 eV off (root mean square). Half of the valence offsets were within 0.38 eV, but 19 missed by over 1 eV, and the worst by 3.9 eV. Sorted afterwards, those with a face that is said to be made neutral by a partly filled plane, or with a warning of a field, did no better than predicting no change, and those with a gap of over 6 eV were about 1.2 eV off. The work and the dipole are unchecked. About a fifth of the library was added after this comparison: most of its magnets, ordered alloys and semimetals, every crystal of over 24 atoms, and those with Pr, Nd or a noble gas.", "properties": {"valence offset": {"bar": "missed, with a mean error in a change of 0.92 eV, against a bar of 0.35 and 1.76 for predicting no change", "least_change_taken_as_resolved": "0.95 eV"}, "conduction offset": {"bar": "missed, with a mean error in a change of 0.70 eV, against a bar of 0.35 and 1.42 for predicting no change", "least_change_taken_as_resolved": "0.95 eV"}}}, "known_limit": "Our DFT code often warns that a k-mesh, which is shifted off Γ, lacks the crystal's symmetry. For 107 bulk crystals with that warning, the HSE06 gaps were within 0.1 eV of VASP's. Its effect on the slabs is untested.", "warnings": ["Under this face, Ga₂AsP's ordered cell has planes with unlike shares of As and P, where a random alloy's are alike. So its bare levels and the values belong to this ordering and ending, and needn't be the alloy's.", "Ga₂AsP is a small ordered cell, which stands for a crystal whose mixed atoms are usually disordered. Its gap and band edges may differ from a random one's by a few tenths of an eV.", "Nothing tests how far the two crystals would react in time, or whether this interface could be grown. Other faces, endings or oxygen contents can give very different values."], "caution": "Some of these results are doubtful; see the notes after them.", "substrate": {"formula": "La4Ti3O12", "space_group": "R-3", "lattice_lengths_A": [5.55, 5.55, 26.082], "face": "(10-14)", "cells_in_the_ending": 1, "outer_planes_before_relaxing": "LaO, O at 0.6 Å, TiO at 1.0 Å, LaO at 1.5 Å (the cut goes through a plane of La₂O₃, and leaves it partly filled, with LaO)", "on_the_relaxed_bare_face": "each element's outermost atom lies at a depth of 0.0 Å for O, 0.5 Å for La and 1.2 Å for Ti", "hse06_gap_eV": 4.5, "r2scan_rvv10_gap_without_spin_orbit_coupling_eV": 3.38, "spin_orbit_coupling_included": true, "bare_ionisation_energy_eV": 5.94, "bare_electron_affinity_eV": 1.44}, "film": {"formula": "Ga2AsP", "space_group": "P-4m2", "lattice_lengths_A": [3.912, 3.912, 5.561], "face": "(001)", "cells_in_the_ending": 2, "outer_planes_before_relaxing": "Ga, P₂ at 1.3 Å, Ga₂ at 2.7 Å", "on_the_relaxed_bare_face": "each element's outermost atom lies at a depth of 0.0 Å for Ga, 0.2 Å for P and 3.1 Å for As", "note": "The lattice lengths are the unstrained crystal's, and the bare levels the strained film's.", "hse06_gap_eV": 1.76, "r2scan_rvv10_gap_without_spin_orbit_coupling_eV": 1.45, "spin_orbit_coupling_included": true, "bare_ionisation_energy_eV": 5.03, "bare_electron_affinity_eV": 3.27}, "fit": "4 cells of Ga₂AsP(001) on 1 of La₄Ti₃O₁₂(10-14), with [1-10] along [1-210], in 59.9 Å² and 159 atoms; the film is strained by +0.3% and −2.4% in the plane and +1.1% along its normal", "values": {"valence_offset_eV": 2.71, "conduction_offset_eV": -0.02, "work_of_separation_J_per_m2": null, "shortest_distance_across_A": 1.86, "interface_dipole_eV": null, "alignment": "between types I and II, as the two conduction edges are nearly level"}, "standard_errors": {"work_of_separation_J_per_m2": null, "valence_offset_eV": 0.3, "conduction_offset_eV": 0.3, "interface_dipole_eV": null, "shortest_distance_across_A": 0.1}, "definitions": {"valence_offset_eV": "The film's valence edge less the substrate's.", "conduction_offset_eV": "The film's conduction edge less the substrate's.", "work_of_separation_J_per_m2": "The energy to part the interface into two relaxed slabs, with the film still strained.", "shortest_distance_across_A": "The shortest distance between an atom of the substrate and one of the film.", "interface_dipole_eV": "How far joining raises the film's levels against the substrate's, from where a common vacuum level puts them.", "standard_errors": "Rough allowances for tied endings, a field in a slab, charge in r²SCAN's bands or a semimetal's gap on the k-mesh. They aren't statistical, and leave out the method's own error."}, "search": ["La₄Ti₃O₁₂ ends, before relaxing and in one cell of its face, in LaO, O at 0.6 Å, TiO at 1.0 Å, LaO at 1.5 Å (the cut goes through a plane of La₂O₃, and leaves it partly filled, with LaO)", "Ga₂AsP(001) is made neutral by a partly filled outer plane, and ends, before relaxing and in 2 cells of its face, in Ga, P₂ at 1.3 Å, Ga₂ at 2.7 Å", "Ga₂AsP's indices are on its ordered cell's axes, and its (001) is the (100) face of its parent zincblende"], "other_endings": null, "bonding": "shortest distance across 1.86 Å (Ga–O, the film's atom first); contacts within 1.17 times their covalent radii and 0.7 Å of both atoms' shortest: Ga–O 3.3 per nm² at 1.86–1.87 Å, P–Ti 1.7 per nm² at 2.78 Å, P–La 5.0 per nm² at 2.91–3.44 Å", "structure": {"cell_A": [[5.55, 0.0, 0.0], [0.0, 10.8, 0.0], [0.0, 0.0, 56.0]], "symbols": "La O O Ti O O La O O Ti O O La O O Ti O La O O La O Ti O O La O O Ti O O La O O Ti O La O O La O Ti O O La O O Ti O O La O O Ti O La O O La O Ti O O La O O Ti O O La O O Ti O La O O La O Ti O O La O O Ti O O La O O Ti O O La Ga As As Ga Ga P P Ga Ga As As Ga Ga P P Ga Ga As As Ga Ga P P Ga Ga As As Ga Ga P P Ga Ga As As Ga Ga P P Ga Ga As As Ga Ga P P Ga Ga As As Ga Ga P P Ga Ga As As Ga Ga P P Ga", "substrate_atoms": 95, "positions_from_the_learned_potential_A": [[5.2, 3.06, 7.64], [5.12, 5.25, 7.15], [4.41, 0.73, 8.18], [5.39, 6.6, 8.34], [1.58, 10.66, 8.47], [5.28, 8.52, 8.3], [2.61, 8.47, 9.0], [1.39, 6.42, 9.21], [1.19, 3.18, 9.18], [5.47, 10.43, 9.18], [4.17, 6.46, 9.64], [4.1, 3.35, 9.59], [2.75, 1.23, 10.03], [0.04, 1.12, 10.48], [3.86, 9.8, 10.41], [0.08, 3.11, 10.75], [1.11, 9.56, 10.86], [2.77, 5.04, 10.99], [2.55, 7.53, 11.37], [0.35, 4.85, 11.38], [0.01, 7.34, 11.57], [1.74, 2.7, 11.76], [2.74, 9.2, 12.1], [4.41, 2.78, 12.26], [2.99, 0.45, 12.56], [5.54, 0.2, 12.7], [4.38, 8.87, 13.02], [4.01, 6.05, 13.07], [2.77, 2.25, 13.3], [1.54, 9.25, 13.53], [1.17, 6.42, 13.58], [5.55, 4.16, 13.88], [2.45, 4.06, 13.95], [1.23, 1.69, 14.36], [2.77, 6.06, 14.47], [4.0, 2.02, 14.81], [0.0, 7.91, 15.09], [5.18, 10.45, 15.17], [3.14, 7.69, 15.3], [2.77, 10.23, 15.38], [4.32, 5.33, 15.66], [5.55, 1.28, 16.0], [1.55, 5.66, 16.11], [0.32, 3.28, 16.52], [2.77, 3.18, 16.59], [1.6, 0.92, 16.89], [1.24, 8.9, 16.94], [0.0, 5.1, 17.17], [4.31, 1.3, 17.4], [3.95, 9.27, 17.45], [2.77, 7.01, 17.75], [5.23, 6.92, 17.82], [4.0, 4.54, 18.23], [0.0, 8.91, 18.34], [1.23, 4.87, 18.68], [2.77, 10.76, 18.96], [2.41, 2.5, 19.04], [0.37, 10.54, 19.17], [0.0, 2.28, 19.24], [1.55, 8.18, 19.53], [2.77, 4.13, 19.87], [4.32, 8.51, 19.98], [3.1, 6.13, 20.39], [0.0, 6.04, 20.46], [4.38, 3.77, 20.76], [4.01, 0.95, 20.81], [2.77, 7.95, 21.04], [1.56, 4.18, 21.3], [1.19, 1.34, 21.34], [5.52, 9.92, 21.62], [2.46, 9.78, 21.75], [1.27, 7.32, 22.12], [2.77, 1.01, 22.23], [4.04, 7.76, 22.45], [0.02, 2.88, 22.77], [5.14, 5.31, 22.98], [3.13, 2.64, 23.09], [2.76, 5.18, 23.59], [4.31, 0.36, 23.53], [5.5, 7.04, 23.57], [1.61, 0.56, 23.9], [0.27, 9.05, 23.98], [2.71, 8.96, 24.22], [1.38, 6.85, 24.76], [1.24, 3.63, 24.84], [5.5, 10.67, 25.02], [4.13, 6.99, 24.9], [3.94, 3.93, 25.45], [2.86, 1.74, 25.45], [5.35, 1.67, 25.85], [4.16, 9.86, 25.93], [5.52, 3.65, 26.15], [1.36, 9.93, 26.28], [0.45, 5.35, 26.91], [5.47, 7.64, 26.59], [4.43, 7.57, 48.85], [2.81, 3.77, 48.73], [0.5, 5.98, 48.73], [1.65, 7.57, 47.19], [4.43, 4.87, 47.18], [0.26, 3.52, 45.8], [3.05, 6.23, 45.8], [1.65, 4.88, 44.46], [4.43, 7.58, 44.46], [3.04, 3.53, 43.0], [0.27, 6.23, 43.0], [1.65, 7.58, 41.55], [4.43, 4.88, 41.55], [0.27, 3.53, 40.19], [3.04, 6.23, 40.19], [1.65, 4.88, 38.83], [4.43, 7.58, 38.83], [3.04, 3.53, 37.38], [0.27, 6.23, 37.38], [1.65, 7.58, 35.93], [4.43, 4.88, 35.93], [0.27, 3.53, 34.57], [3.04, 6.23, 34.57], [1.66, 4.86, 33.21], [4.45, 7.57, 33.21], [3.03, 3.53, 31.72], [0.27, 6.18, 31.75], [1.73, 7.59, 30.42], [4.41, 4.86, 30.23], [0.16, 3.25, 28.91], [3.17, 6.42, 28.87], [1.49, 4.99, 28.41], [4.43, 2.17, 48.85], [2.81, 9.17, 48.73], [0.5, 0.58, 48.73], [1.65, 2.17, 47.19], [4.43, 10.27, 47.18], [0.26, 8.92, 45.8], [3.05, 0.83, 45.8], [1.65, 10.28, 44.46], [4.43, 2.18, 44.46], [3.04, 8.93, 43.0], [0.27, 0.83, 43.0], [1.65, 2.18, 41.55], [4.43, 10.28, 41.55], [0.27, 8.93, 40.19], [3.04, 0.83, 40.19], [1.65, 10.28, 38.83], [4.43, 2.18, 38.83], [3.04, 8.93, 37.38], [0.27, 0.83, 37.38], [1.65, 2.18, 35.93], [4.43, 10.28, 35.93], [0.27, 8.93, 34.57], [3.04, 0.83, 34.57], [1.63, 10.28, 33.23], [4.41, 2.21, 33.21], [3.07, 8.97, 31.82], [0.26, 0.84, 31.8], [1.67, 2.09, 30.29], [4.36, 10.39, 30.34], [0.18, 8.87, 29.21], [3.13, 0.96, 28.8], [1.59, 10.24, 28.09]], "relaxed_positions_A": [[5.2, 3.06, 7.64], [5.12, 5.25, 7.15], [4.41, 0.73, 8.18], [5.39, 6.6, 8.34], [1.58, 10.66, 8.47], [5.28, 8.52, 8.3], [2.61, 8.47, 9.0], [1.39, 6.42, 9.21], [1.19, 3.18, 9.18], [5.47, 10.43, 9.18], [4.17, 6.46, 9.64], [4.1, 3.35, 9.59], [2.75, 1.23, 10.03], [0.04, 1.12, 10.48], [3.86, 9.8, 10.41], [0.08, 3.11, 10.75], [1.11, 9.56, 10.86], [2.77, 5.04, 10.99], [2.55, 7.53, 11.37], [0.35, 4.85, 11.38], [0.01, 7.34, 11.57], [1.74, 2.7, 11.76], [2.74, 9.2, 12.1], [4.41, 2.78, 12.26], [2.99, 0.45, 12.56], [5.54, 0.2, 12.7], [4.38, 8.87, 13.02], [4.01, 6.05, 13.07], [2.77, 2.25, 13.3], [1.54, 9.25, 13.53], [1.17, 6.42, 13.58], [5.55, 4.16, 13.88], [2.45, 4.06, 13.95], [1.23, 1.69, 14.36], [2.77, 6.06, 14.47], [4.0, 2.02, 14.81], [0.0, 7.91, 15.09], [5.18, 10.45, 15.17], [3.14, 7.69, 15.3], [2.77, 10.23, 15.38], [4.32, 5.33, 15.66], [5.55, 1.28, 16.0], [1.55, 5.66, 16.11], [0.32, 3.28, 16.52], [2.77, 3.18, 16.59], [1.6, 0.92, 16.89], [1.24, 8.9, 16.94], [0.0, 5.1, 17.17], [4.31, 1.3, 17.4], [3.95, 9.27, 17.45], [2.77, 7.01, 17.75], [5.23, 6.92, 17.82], [4.0, 4.54, 18.23], [0.0, 8.91, 18.34], [1.23, 4.87, 18.68], [2.77, 10.76, 18.96], [2.41, 2.5, 19.04], [0.37, 10.54, 19.17], [0.0, 2.28, 19.24], [1.55, 8.18, 19.53], [2.77, 4.13, 19.87], [4.32, 8.51, 19.98], [3.1, 6.13, 20.39], [0.0, 6.04, 20.46], [4.38, 3.77, 20.76], [4.01, 0.95, 20.81], [2.77, 7.95, 21.04], [1.56, 4.18, 21.3], [1.18, 1.34, 21.34], [5.51, 9.91, 21.63], [2.45, 9.78, 21.74], [1.28, 7.32, 22.13], [2.77, 1.01, 22.23], [4.04, 7.77, 22.44], [0.01, 2.86, 22.78], [5.13, 5.31, 22.99], [3.12, 2.64, 23.1], [2.74, 5.17, 23.6], [4.3, 0.37, 23.53], [5.48, 7.03, 23.58], [1.59, 0.56, 23.89], [0.25, 9.04, 24.0], [2.69, 8.95, 24.22], [1.35, 6.85, 24.78], [1.23, 3.66, 24.85], [5.49, 10.68, 25.03], [4.09, 6.98, 24.89], [3.92, 3.93, 25.47], [2.84, 1.73, 25.45], [5.36, 1.68, 25.84], [4.13, 9.88, 25.93], [5.51, 3.66, 26.17], [1.34, 9.97, 26.27], [0.41, 5.37, 26.94], [5.42, 7.65, 26.6], [4.5, 7.55, 48.86], [2.88, 3.74, 48.73], [0.57, 5.95, 48.74], [1.72, 7.55, 47.2], [4.5, 4.85, 47.19], [0.33, 3.49, 45.81], [3.11, 6.21, 45.81], [1.72, 4.85, 44.46], [4.5, 7.55, 44.46], [3.11, 3.5, 43.01], [0.33, 6.2, 43.01], [1.72, 7.55, 41.55], [4.5, 4.85, 41.55], [0.33, 3.5, 40.2], [3.11, 6.2, 40.2], [1.72, 4.85, 38.84], [4.5, 7.55, 38.84], [3.11, 3.5, 37.39], [0.33, 6.2, 37.39], [1.72, 7.55, 35.93], [4.5, 4.85, 35.93], [0.33, 3.5, 34.57], [3.11, 6.2, 34.57], [1.73, 4.83, 33.21], [4.52, 7.54, 33.22], [3.1, 3.5, 31.71], [0.33, 6.15, 31.76], [1.8, 7.54, 30.43], [4.48, 4.85, 30.22], [0.24, 3.25, 28.9], [3.24, 6.41, 28.85], [1.57, 4.99, 28.35], [4.5, 2.15, 48.86], [2.88, 9.14, 48.73], [0.57, 0.55, 48.74], [1.72, 2.15, 47.2], [4.5, 10.25, 47.19], [0.33, 8.89, 45.81], [3.11, 0.81, 45.81], [1.72, 10.25, 44.46], [4.5, 2.15, 44.46], [3.11, 8.9, 43.01], [0.33, 0.8, 43.01], [1.72, 2.15, 41.55], [4.5, 10.25, 41.55], [0.33, 8.9, 40.2], [3.11, 0.8, 40.2], [1.72, 10.25, 38.84], [4.5, 2.15, 38.84], [3.11, 8.9, 37.39], [0.33, 0.8, 37.39], [1.72, 2.15, 35.93], [4.5, 10.25, 35.93], [0.33, 8.9, 34.57], [3.11, 0.8, 34.57], [1.7, 10.26, 33.24], [4.48, 2.18, 33.21], [3.14, 8.95, 31.83], [0.32, 0.81, 31.8], [1.74, 2.05, 30.29], [4.42, 10.36, 30.33], [0.26, 8.84, 29.22], [3.2, 0.95, 28.78], [1.66, 10.22, 28.08]], "largest_force_eV_per_A": 0.062}, "notes_on_the_results": {"warnings": ["La₄Ti₃O₁₂'s bare levels, and so the dipole, are those of its partly filled plane, and may be far from a real surface's. So may the line-up, where the crystals hardly bond.", "Ga₂AsP's bare levels, and so the dipole, are those of its partly filled plane, and may be far from a real surface's. So may the line-up, where the crystals hardly bond.", "Another arrangement ties with the reported one, so its values could have come first."], "why_null": "Values of other_endings, work_of_separation_J_per_m2 and interface_dipole_eV that aren't known to be sound are left out."}, "run_times": ["structure search with the learned potential PET-MAD and D3 (159 atoms): 926 s on 16 vCPUs (AMD EPYC).", "r²SCAN+rVV10 potentials and edges of a bulk crystal in our DFT code, 2 runs (4 to 19 atoms): 7 to 8 s each on 16 vCPUs (AMD EPYC, Intel Xeon).", "HSE06 band edges of a bulk crystal in our DFT code (19 atoms): 15 s on 60 vCPUs (AMD EPYC).", "HSE06 band edges of a bulk crystal in our DFT code (4 atoms): 6 s on 16 vCPUs (AMD EPYC).", "r²SCAN+rVV10 relaxation of a slab in our DFT code, 7 runs (64 to 159 atoms): 57 to 1,253 s each on 16 vCPUs (AMD EPYC, Intel Xeon).", "r²SCAN+rVV10 single point of a slab in our DFT code, 7 runs (64 to 159 atoms): 34 to 264 s each on 16 vCPUs (AMD EPYC, Intel Xeon).", "structure search with the learned potential PET-MAD and D3 (159 atoms): 662 s on 16 vCPUs (AMD EPYC).", "r²SCAN+rVV10 single point of a slab in our DFT code, 3 runs (159 atoms): 166 to 347 s each on 16 vCPUs (AMD EPYC, Intel Xeon).", "r²SCAN+rVV10 single point of a slab in our DFT code, 5 runs (64 to 95 atoms): 61 to 298 s each on 8 vCPUs (AMD EPYC, Intel Xeon).", "potentials and band edges of a bulk crystal in our DFT code, in r²SCAN+rVV10, 2 runs (4 to 19 atoms): 4 to 9 s each on 16 vCPUs (AMD EPYC).", "r²SCAN+rVV10 relaxation of a slab in our DFT code, 2 runs (159 atoms): 334 to 993 s each on 32 vCPUs (AMD EPYC, Intel Xeon).", "r²SCAN+rVV10 relaxation of a slab in our DFT code, 3 runs (64 to 95 atoms): 55 to 143 s each on 16 vCPUs (AMD EPYC).", "energies of bare slabs, with their faces cut and relaxed, in the learned potential PET-MAD with D3, 2 runs (95 atoms): 89 to 117 s each on 4 vCPUs (Intel Xeon).", "HSE06 band edges of La₄Ti₃O₁₂, at listed points and over the zone, in our DFT code (19 atoms): 30 s on 16 vCPUs (Intel Xeon).", "HSE06 band edges of Ga₂AsP, at listed points and over the zone, in our DFT code (4 atoms): 11 s on 16 vCPUs (Intel Xeon)."]}